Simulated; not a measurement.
{"property": "nucleation of a metal on a surface: a small cluster, flat against heaped", "metal": "Co", "atoms": 4, "substrate": "hydroxylated monoclinic HfO₂(-111), with 2.3 terminal OH and 2.3 bridging OH per nm²", "series": ["Co clusters on hydroxylated monoclinic HfO₂(-111), with 2.3 terminal OH and 2.3 bridging OH per nm², by the number of atoms", "Clusters of 4 atoms on hydroxylated monoclinic HfO₂(-111), with 2.3 terminal OH and 2.3 bridging OH per nm², by the metal", "Clusters of 4 Co atoms, by the substrate"], "slab": "The slab was cut from the bulk crystal, with 3 trilayers, of which the lowest is held. Water was split on it, at places that were sought with the learned potential PET-MAD and ranked in r²SCAN+rVV10. Its back has the same ending, which is held too. Its cell has 126 atoms. A terminal OH can lean over to bridge two Hf at almost no change of energy, so an adsorbate can move it. On the like face of ZrO₂ every OH is bridging.", "method": "Plane-wave PAW DFT, with a dipole correction, a 2×2 k-mesh and 0.03 eV of Gaussian smearing, from which the energies are extrapolated to none. r²SCAN+rVV10 (cutoff 570 eV) chose the structures. PBEsol (510 eV) and rev-vdW-DF2 (510 eV) relaxed those again wherever they give a value, with no wider search. All are on r²SCAN+rVV10's lattice. HSE06+D3(BJ) (510 eV) gives single points on r²SCAN+rVV10's structures. In the DFT code each final energy had a search for lower electronic states with collinear spins, which doesn't try every magnetic order. There is no spin–orbit, zero-point or thermal term, and no vibrations were calculated. The free atom is in each method's lowest state, which needn't be the real atom's.", "search": "The learned potentials PET-MAD-S v1.6.0 and PET-OMat-S v1.0.0 (with D3) and a third one relaxed 490 random, grown and altered starts, and any that split or came within 4.3 Å of its periodic image was dropped. r²SCAN+rVV10 at 450 eV on a 1×1 k-mesh shifted off Γ began to relax 18 of their low structures, and went on with 5, of which 2 had the full settings. A potential also chose some of the relaxations' steps, but every structure here ends on DFT's own forces (at most 0.06 eV/Å, or 0.08 in the other relaxed methods).", "definitions": "A cluster is heaped if an atom sits on top of others, or stands over 1.2 Å above one and clearly further from the slab, so an upright one counts. Any other is called flat, and can be tilted, puckered or even three-dimensional. Either may be a saddle. One under which a bond of the slab has parted counts apart, as reacted. Reactions, alloying and defects weren't searched for. But for their difference, the energies are of the lower of flat and heaped, and a positive binding is a gain.", "known_errors": "This method missed our own marks against measurements. In r²SCAN+rVV10, dimers' binding on metals had a median error of 47% (0.09 eV; always guessing the measured median gives 34%), too strong in 6 of 14, with the right sign in 10 of 11 changes over 0.1 eV. Lone atoms' binding, nearly all on metals, had a median error of 26% (0.53 eV; always guessing the measured median gives 15%), too strong in 21 of 26, with the right sign in 48 of 62 changes over 0.1 eV. Whether the flat cluster of six is the lower gave the observed wetting in 50 of 59 pairs, and wrongly said 'wets' in 9 and 'does not wet' in 0, while guessing that metals alone are wetted gets 50. No nitride, silica or passivated face was among these. A search of twice the effort from another seed, on 25 random pairs of this sort, ended over 0.1 eV lower for 8 of 129 structures and as much higher for 1 (by at most 1.2 eV, or 11% of that one's binding against free atoms). It found 6 forms that the first hadn't, and missed 3. With a denser mesh (and a metal one layer thicker) or a wider sheet, the binding per atom of 12 clusters of four against free atoms moved by at most 0.09 eV (2%). Heaped less flat moved by at most 0.11 eV (10% of its mean size), but for one case whose new search missed the lowest heap, by 2.0 eV.", "doubts": ["Some of these results are doubtful; see the notes after them."], "energies_eV": {"heaped less flat, for the whole cluster (positive if flat is lower)": {"r²SCAN+rVV10": 0.32, "PBEsol": -0.7, "rev-vdW-DF2": -0.57, "HSE06+D3(BJ)": 0.75}, "binding per atom, against lone adatoms": {"r²SCAN+rVV10": 0.89, "PBEsol": 0.76, "rev-vdW-DF2": 0.76, "HSE06+D3(BJ)": 0.94}, "binding of the last atom, against a lone adatom": {"r²SCAN+rVV10": 1.19, "PBEsol": 1.21, "rev-vdW-DF2": 1.13}, "energy per atom over the bulk metal": {"r²SCAN+rVV10": 1.9, "PBEsol": 2.19, "rev-vdW-DF2": 2.01}, "binding per atom, against free atoms": {"r²SCAN+rVV10": 2.99, "PBEsol": 3.63, "rev-vdW-DF2": 3.16, "HSE06+D3(BJ)": 2.26}, "binding against two clusters, of 2 and 2 atoms": {"r²SCAN+rVV10": 1.21, "PBEsol": 1.99, "rev-vdW-DF2": 1.92, "HSE06+D3(BJ)": 0.89}}, "agreement_on_the_sign": {"heaped less flat, for the whole cluster (positive if flat is lower)": "the methods disagree", "binding per atom, against lone adatoms": "all 4 methods agree"}, "structures_in_r²SCAN+rVV10": {"surface_cell_ang": [[11.87, 0.0], [-4.94, 11.03]], "flat": {"shape": "planar", "raised_atoms": 0, "distances_between_neighbours_ang": [2.22, 2.26, 2.47, 2.64], "each_atom's_nearest_in_the_slab_ang": ["O 1.97", "O 2.01", "O 1.99", "O 2.01, O 2.20"], "heights_over_the_clean_slab's_highest_atom_but_H_ang": [0.53, 0.6, 0.71, 0.54], "largest_move_of_a_slab_atom_but_H_ang": 1.01, "bader_charge_e": 0.5, "atoms'_Hirshfeld_moments_muB": [2.0, 2.1, 2.0, 2.0], "moment_of_the_cell_muB": 8.0, "highest_filled_and_lowest_empty_level_on_the_mesh_from_the_vacuum_eV": [-3.67, -2.56], "binding_within_the_cluster_lifted_off_and_frozen_eV": 6.0, "binding_of_that_frozen_cluster_to_the_slab_eV": 5.96, "distance_to_its_periodic_image_ang": 8.3, "atoms_from_its_middle_ang": ["Co -0.99 -2.75 -0.07", "Co -0.31 -0.37 0.01", "Co 1.53 0.86 0.11", "Co -0.24 2.26 -0.05"], "nearest_slab_atoms_ang": ["O -2.67 -3.72 -0.40", "O 3.37 0.41 -0.51", "O -0.76 -0.25 -1.95", "O -1.93 3.28 -0.44", "O 0.08 3.40 -1.91", "O -0.57 -4.12 -1.87", "Hf 0.35 -2.08 -2.19", "H 4.00 -0.02 0.08", "H -3.49 -3.53 0.07", "Hf 0.53 1.32 -2.46", "H -2.72 3.33 0.10", "H 2.32 3.61 -0.63", "H -2.96 1.28 -0.75", "O 1.66 -0.52 -2.56", "Hf -2.60 -3.64 -2.48", "O 2.52 1.91 -2.61", "H 2.14 -3.10 -0.34", "Hf -1.97 3.70 -2.54", "O 2.16 -2.90 -1.28"]}, "heaped": {"shape": "three-dimensional", "raised_atoms": 1, "distances_between_neighbours_ang": [2.23, 2.27, 2.28, 2.29, 2.3, 2.69], "each_atom's_nearest_in_the_slab_ang": ["O 3.91", "O 1.87", "O 2.03, O 2.06", "O 1.96"], "heights_over_the_clean_slab's_highest_atom_but_H_ang": [2.25, 0.47, 0.24, 0.81], "largest_move_of_a_slab_atom_but_H_ang": 2.26, "bader_charge_e": 0.36, "atoms'_Hirshfeld_moments_muB": [1.7, 1.5, 1.6, 1.7], "moment_of_the_cell_muB": 6.0, "highest_filled_and_lowest_empty_level_on_the_mesh_from_the_vacuum_eV": [-3.25, -2.51], "binding_within_the_cluster_lifted_off_and_frozen_eV": 7.04, "binding_of_that_frozen_cluster_to_the_slab_eV": 4.59, "distance_to_its_periodic_image_ang": 9.7, "atoms_from_its_middle_ang": ["Co -0.14 0.30 1.31", "Co -0.80 -0.98 -0.47", "Co -0.45 1.29 -0.70", "Co 1.38 -0.61 -0.14"], "nearest_slab_atoms_ang": ["O -1.11 -2.05 -1.97", "O 3.04 -1.40 -0.83", "O -0.05 1.74 -2.64", "O -1.03 3.22 -1.13", "H 3.82 -1.44 -0.27", "Hf 0.28 -0.30 -2.76", "H -3.27 -0.25 -1.05", "H -1.43 3.86 -0.54", "Hf -2.14 2.20 -2.90", "O 2.27 0.33 -2.93", "O 1.39 -2.13 -2.83", "O -3.85 -0.87 -1.53", "Hf 0.72 3.76 -2.56", "O -1.83 0.12 -3.53"]}}, "states_in_HSE06+D3(BJ)": {"flat": {"moment_of_the_cell_muB": 8.0, "highest_filled_and_lowest_empty_level_on_the_mesh_from_the_vacuum_eV": [-4.14, -1.74]}, "heaped": {"moment_of_the_cell_muB": 6.0, "highest_filled_and_lowest_empty_level_on_the_mesh_from_the_vacuum_eV": [-3.83, -2.12]}, "clean slab": {"band_edges_from_the_vacuum_on_a_2x2_mesh_through_Gamma_eV": [-7.74, -1.76]}, "D3's_part_of_heaped_less_flat_which_can_jump_with_coordination_eV": 0.14}, "lone_adatom": {"binding_against_the_free_atom_eV": {"r²SCAN+rVV10": 2.1, "PBEsol": 2.87, "rev-vdW-DF2": 2.41, "HSE06+D3(BJ)": 1.32}, "in_r²SCAN+rVV10": {"each_atom's_nearest_in_the_slab_ang": ["O 1.87, O 1.89"], "heights_over_the_clean_slab's_highest_atom_but_H_ang": [0.02], "largest_move_of_a_slab_atom_but_H_ang": 1.3, "bader_charge_e": 0.28, "atoms'_Hirshfeld_moments_muB": [1.3], "moment_of_the_cell_muB": 1.0, "highest_filled_and_lowest_empty_level_on_the_mesh_from_the_vacuum_eV": [-3.86, -2.06]}}, "free_atom's_unpaired_electrons": {"r²SCAN+rVV10": 3.0, "PBEsol": 3.0, "rev-vdW-DF2": 3.0, "HSE06+D3(BJ)": 3.0}, "bulk_metal_cohesive_energy_eV": {"r²SCAN+rVV10": 4.89, "PBEsol": 5.82, "rev-vdW-DF2": 5.17}, "fcc_Co_over_the_hcp_that_is_the_reference_eV": {"r²SCAN+rVV10": -0.04, "PBEsol": 0.02, "rev-vdW-DF2": 0.02}, "clean_slab_in_r²SCAN+rVV10": {"band_edges_from_the_vacuum_on_a_2x2_mesh_through_Gamma_eV": [-7.01, -2.15]}, "other_runs": "Those of the lone adatom, the clean slab and the other references are in this pair's record of two atoms, and each smaller cluster's in its own.", "notes_on_the_results": {"doubts": ["With 3 Co a reacted structure lies lower in r²SCAN+rVV10, so the intact ones that the energies use are only metastable.", "The program questioned the state or energy of the heaped cluster in HSE06+D3(BJ) (unconfirmed_state)."]}, "run_times": ["relaxations with a learned potential, and not DFT, 5 runs (130 atoms): 2 to 20 s each on one shared H100.", "search for a cluster's structures on the learned potential PET-MAD-S v1.6.0 (130 atoms): 1,869 s on 8 vCPUs (AMD EPYC).", "search for a cluster's structures on the learned potential PET-OMat-S v1.0.0 (130 atoms): 807 s on 8 vCPUs (Intel Xeon).", "r²SCAN+rVV10 points of a first look at a cluster, in the DFT code, 9 runs (130 atoms): 421 to 2,481 s each on 8 vCPUs (AMD EPYC, AMD EPYC 9755, Intel Xeon).", "r²SCAN+rVV10 points of a first look at a cluster (first steps chosen on PET-MAD-S v1.6.0, corrected to them), in the DFT code, 6 runs (130 atoms): 472 to 2,149 s each on 8 vCPUs (AMD EPYC 9755, Intel Xeon).", "r²SCAN+rVV10 points of a first look at a cluster (first steps chosen on PET-OMat-S v1.0.0, corrected to them), in the DFT code, 3 runs (130 atoms): 487 to 1,225 s each on 8 vCPUs (AMD EPYC 9755, Intel Xeon).", "r²SCAN+rVV10 points that relax a cluster (first steps chosen on PET-OMat-S v1.0.0, corrected to them), in the DFT code, 2 runs (130 atoms): 562 to 1,099 s each on 8 vCPUs (AMD EPYC, AMD EPYC 9755).", "r²SCAN+rVV10 points that relax a cluster, in the DFT code, 2 runs (130 atoms): 463 to 828 s each on 8 vCPUs (AMD EPYC, AMD EPYC 9755).", "r²SCAN+rVV10 points that relax a cluster (first steps chosen on PET-MAD-S v1.6.0, corrected to them), in the DFT code (130 atoms): 616 s on 8 vCPUs (AMD EPYC).", "r²SCAN+rVV10 points that relax a cluster, with the search for lower states (first steps chosen on PET-OMat-S v1.0.0, corrected to them), in the DFT code (130 atoms): 14,473 s on 16 vCPUs (Intel Xeon).", "r²SCAN+rVV10 points that relax a cluster, with the search for lower states, in the DFT code (130 atoms): 6,433 s on 16 vCPUs (Intel Xeon).", "PBEsol points that relax a cluster, with the search for lower states (first steps chosen on PET-OMat-S v1.0.0, corrected to them), in the DFT code (130 atoms): 1,054 s on 16 vCPUs (AMD EPYC).", "rev-vdW-DF2 points that relax a cluster, with the search for lower states (first steps chosen on PET-OMat-S v1.0.0, corrected to them), in the DFT code (130 atoms): 1,530 s on 16 vCPUs (AMD EPYC).", "HSE06+D3(BJ) single point of a cluster on its slab, with the search for lower states, in the DFT code, 2 runs (130 atoms): 796 to 1,086 s each on one H100.", "r²SCAN+rVV10 single points of a cluster lifted off its slab, with the search for lower states, in the DFT code, 2 runs (4 atoms): 334 to 1,857 s each on 8 vCPUs (AMD EPYC, AMD EPYC 9755).", "PBEsol points that relax a cluster, with the search for lower states, in the DFT code (130 atoms): 1,549 s on 16 vCPUs (AMD EPYC).", "rev-vdW-DF2 points that relax a cluster, with the search for lower states, in the DFT code (130 atoms): 2,351 s on 16 vCPUs (AMD EPYC).", "HSE06+D3(BJ) single point, with no result as it ran out of memory: 4,189 s on 32 vCPUs (AMD EPYC)."]}